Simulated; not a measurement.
{"formula": "LuInO3", "space_group": "Pnma", "property": "band gap", "method": {"name": "HSE06, without phonons or spin–orbit coupling, but for the values that name the coupling", "program": "dft"}, "structure": {"cell": {"a": 5.719, "b": 8.158, "c": 5.402}, "sites": [["Lu", "4c", 0.0637, 0.25, 0.4744], ["In", "4a", 0, 0, 0], ["O", "4c", 0.4237, 0.25, 0.6518], ["O", "8d", 0.1907, 0.5799, 0.687]], "relaxed_in": "r²SCAN", "starting_structure": "a guess, made by putting other elements into a known structure and scaling its cell"}, "values": {"band_gap_eV": 4.11, "gap_type": "direct", "valence_top_at": "Γ", "conduction_bottom_at": "Γ", "least_direct_gap_eV": 4.11, "band_gap_with_spin_orbit_eV": 4.1}, "ground_state": {"method": "r²SCAN", "program": "dft", "energy_above_hull_meV_per_atom": 77, "band_gap_eV": 3.23, "magnetic_order": "none"}, "notes_on_the_results": {"notes": ["The gap with spin–orbit coupling is HSE06's, less the 0.01 eV that the coupling takes from the gap in r²SCAN on this structure.", "The remaining notes are on the crystal's structure and ground state.", "Another structure of this formula, one built by analogy in space group P6_3cm, lies 44 meV per atom below the crystal."], "on_the_method": {"known_error": "In our tests on crystals other than halides to which it gave 4 to 6 eV, HSE06 missed 14 measured band gaps by 0.4 eV on average, nearly always too narrow, and 28 edges of absorption by as much, either way."}}, "run_times": {"this_property": ["HSE06 single point with band energies (20 atoms, 24 k-points, bands at 4 k-points): 40 s on 16 vCPUs (AMD EPYC).", "r²SCAN+SOC single point with band energies (20 atoms, 36 k-points, with a search for the band edges over many further k-points): 20 s on 16 vCPUs (AMD EPYC).", "Together these used 16 vCPU-minutes.", "Of these, the runs added for a study of the band edges with spin–orbit coupling (methods run: r²SCAN+SOC) used 5.3 vCPU-minutes.", "A calculation may also rest on runs that weren't added for it."]}}